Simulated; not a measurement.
{"material": "amorphous Si₆₉Ta₃₁ oxynitride with 29% N", "family": "silicate, aluminate and oxynitride glasses", "design": {"Al": 0, "Mg": 0, "Sr": 0, "La": 0, "Y": 0, "Sc": 0, "Ta": 31, "Ti": 0, "nitrogen": 29}, "nominal_atomic_percent": {"Si": 23.94, "Ta": 10.76, "O": 46.37, "N": 18.94}, "method": "One small cell of this glass, which a learned potential quenched from the melt. r²SCAN in the DFT code relaxed the atoms without spin, in a cell whose volume the potential had set, and HSE06 was run on the result. A gap lies between a cell's highest filled and lowest empty levels at Γ, so tail and defect states count. The formation energy is from the elements' crystals and O₂ and N₂ molecules, with no correction. The quench is many orders of magnitude faster than any real melt's, and the glass has no hydrogen or pores, so a deposited film may be denser or lighter. This composition may crystallise, unmix or lose nitrogen when it is really melted.", "check_against_measurements": "None of these values has been checked against measurements.", "atoms_in_the_cell": {"N": 15, "O": 38, "Si": 19, "Ta": 9}, "shows_crystalline_order": false, "formation_energy_ev_per_atom": -2.311, "r2scan_gap_ev": 2.474, "hse06_gap_ev": 3.305, "relaxation": {"converged": true, "steps": 10, "energy_change_ev": -0.342, "largest_force_left_ev_per_angstrom": 0.056}, "structure_from_the_learned_potential": {"cubic_cell_side_angstrom": 10.505, "positions_angstrom": {"N": [[7.273, 8.436, 2.443], [3.376, 3.048, 0.678], [0.038, 4.32, 3.049], [2.187, 0.303, 0.505], [8.138, 7.232, 7.852], [9.665, 10.053, 8.725], [9.7, 7.355, 9.758], [5.791, 9.963, 3.693], [7.443, 9.029, 10.218], [1.487, 6.13, 2.135], [8.427, 9.84, 4.704], [5.551, 4.929, 1.599], [5.947, 3.574, 10.027], [1.191, 2.171, 2.326], [9.83, 9.488, 1.261]], "O": [[1.834, 8.444, 5.431], [10.448, 8.112, 6.975], [7.881, 2.005, 5.91], [1.891, 8.926, 2.44], [0.534, 3.889, 0.269], [0.612, 0.234, 4.116], [5.409, 1.876, 4.969], [2.72, 6.766, 8.218], [8.155, 3.737, 1.219], [6.891, 7.872, 5.35], [5.076, 0.93, 9.667], [1.314, 5.907, 6.263], [4.797, 7.8, 9.52], [5.616, 6.497, 6.998], [5.104, 5.772, 4.418], [6.174, 9.089, 7.646], [5.826, 2.155, 7.574], [10.421, 6.897, 4.406], [9.914, 1.383, 0.74], [9.49, 4.7, 8.775], [3.397, 0.261, 5.081], [5.042, 9.765, 0.976], [6.244, 4.133, 6.003], [1.614, 4.316, 8.313], [3.934, 7.024, 2.428], [0.15, 2.195, 8.692], [7.562, 5.833, 10.282], [3.695, 4.836, 6.616], [9.269, 6.499, 2.153], [4.076, 1.163, 2.73], [7.625, 1.501, 9.372], [2.566, 7.686, 0.23], [3.79, 5.412, 10.077], [10.43, 0.953, 6.382], [7.242, 0.541, 1.41], [8.903, 1.938, 3.303], [3.399, 4.425, 3.064], [1.72, 0.088, 7.574]], "Si": [[0.226, 0.709, 8.011], [5.139, 5.318, 5.985], [4.568, 5.578, 2.9], [2.371, 5.411, 7.377], [6.923, 4.552, 0.607], [9.508, 8.33, 8.322], [0.322, 3.776, 9.149], [6.36, 2.536, 6.093], [2.442, 7.494, 1.857], [4.546, 4.204, 0.321], [7.146, 8.918, 4.138], [8.704, 6.123, 9.106], [6.323, 9.829, 2.036], [4.716, 0.671, 4.151], [0.689, 7.296, 5.769], [3.441, 6.915, 9.648], [6.144, 2.133, 9.147], [0.06, 6.013, 3.014], [6.744, 7.673, 6.955]], "Ta": [[8.612, 0.225, 10.446], [1.905, 3.946, 1.961], [1.695, 10.289, 5.646], [0.905, 0.086, 1.903], [5.749, 9.387, 9.503], [9.743, 2.945, 1.959], [3.779, 1.11, 0.845], [9.131, 0.954, 4.893], [8.743, 7.954, 1.05]]}}, "structure_relaxed_by_dft": {"cubic_cell_side_angstrom": 10.505, "positions_angstrom": {"N": [[7.279, 8.478, 2.439], [3.369, 2.977, 0.672], [10.479, 4.36, 3.069], [2.182, 0.276, 0.535], [8.149, 7.247, 7.838], [9.666, 10.061, 8.744], [9.7, 7.357, 9.769], [5.821, 10.028, 3.707], [7.442, 9.037, 10.223], [1.453, 6.152, 2.134], [8.463, 9.847, 4.693], [5.568, 4.903, 1.58], [5.91, 3.536, 9.999], [1.148, 2.202, 2.311], [9.826, 9.485, 1.278]], "O": [[1.814, 8.486, 5.418], [10.466, 8.119, 7.004], [7.841, 1.977, 5.91], [1.844, 8.931, 2.462], [0.583, 3.918, 0.228], [0.637, 0.286, 4.117], [5.362, 1.944, 4.936], [2.82, 6.736, 8.261], [8.168, 3.69, 1.16], [6.889, 7.9, 5.329], [5.048, 0.871, 9.628], [1.383, 5.962, 6.273], [4.892, 7.69, 9.642], [5.648, 6.468, 6.966], [5.094, 5.746, 4.389], [6.117, 9.031, 7.647], [5.759, 2.146, 7.543], [10.411, 6.907, 4.448], [9.951, 1.364, 0.744], [9.524, 4.714, 8.734], [3.413, 0.284, 5.105], [5.036, 9.776, 0.994], [6.27, 4.137, 6.004], [1.649, 4.313, 8.277], [3.929, 7.032, 2.42], [0.165, 2.195, 8.674], [7.555, 5.778, 10.221], [3.716, 4.825, 6.59], [9.245, 6.578, 2.198], [4.044, 1.162, 2.728], [7.567, 1.459, 9.328], [2.576, 7.73, 0.248], [3.68, 5.375, 10.227], [10.477, 0.89, 6.39], [7.256, 0.542, 1.39], [8.846, 1.904, 3.307], [3.384, 4.44, 2.95], [1.753, 0.082, 7.611]], "Si": [[0.252, 0.689, 8.029], [5.153, 5.306, 5.952], [4.564, 5.582, 2.861], [2.421, 5.424, 7.379], [6.929, 4.51, 0.564], [9.519, 8.346, 8.344], [0.349, 3.788, 9.12], [6.335, 2.533, 6.08], [2.43, 7.505, 1.874], [4.535, 4.147, 0.352], [7.153, 8.946, 4.125], [8.714, 6.121, 9.086], [6.316, 9.842, 2.044], [4.704, 0.705, 4.142], [0.695, 7.326, 5.79], [3.472, 6.895, 9.728], [6.088, 2.096, 9.109], [0.041, 6.058, 3.031], [6.749, 7.664, 6.932]], "Ta": [[8.601, 0.304, 10.467], [1.865, 3.969, 1.884], [1.71, 10.321, 5.661], [0.896, 0.11, 1.928], [5.763, 9.328, 9.523], [9.723, 2.965, 2.059], [3.798, 1.067, 0.839], [9.143, 0.961, 4.918], [8.768, 7.97, 1.045]]}}, "run_times": ["a learned potential's quench at 7 K/ps in LAMMPS, 4 melts to a run, 4 runs (398 to 403 atoms): 5,296 to 5,551 s each on 4 vCPUs (AMD EPYC).", "a learned potential's quench of 6 small cells in LAMMPS (81 atoms): 246 s on 4 vCPUs (AMD EPYC).", "r²SCAN relaxation, 6 runs (80 to 81 atoms): 41 to 74 s each on 16 vCPUs (AMD EPYC, Intel Xeon).", "r²SCAN single point, 6 runs (80 to 81 atoms): 7 to 19 s each on 16 vCPUs (AMD EPYC, Intel Xeon).", "HSE06 single point, 6 runs (80 to 81 atoms): 15 to 20 s each on 16 vCPUs (AMD EPYC)."]}